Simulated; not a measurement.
{"reaction": "SiHCl2NH2 + NH3 → SiHCl(NH2)2 + HCl", "what": "Protolysis in the gas: the NH2 of NH3 takes the place of Cl on Si, and that leaves with its H.", "about": "One reaction of two uncharged molecules in the gas. The first is a precursor for atomic layer or chemical vapour deposition, a fragment of one or the product of its earlier exchanges, and the other a co-reactant, etchant, by-product or radical that it may meet. Such reactions run where doses overlap, and are only analogues of those on a surface. The reaction was listed by rule, so the same pair may react faster in another way, and its molecules may never have been made. Each is taken as a monomer, though some, such as BH3 and many of Al's, dimerise. Formulas show which atoms are joined, and no multiple bonds.", "method": {"program": "PySCF 2.15.1, in Gaussian basis sets with density fitting. Elements beyond Kr have scalar-relativistic core potentials, and lighter ones no relativity.", "search": "The learned potential OrbMol-v2 searched each molecule's shapes, conformers and spins. It sought the path from random guesses with the bonds half made, and by drawing the free molecules together, and followed each saddle down on both sides. Isomers of one complex are taken to interconvert freely.", "structures": "The lowest few forms of each molecule and the lowest path's saddles were relaxed in ωB97X-D3(BJ), in def2-TZVP with def2-SVP on C and H. So were that path's intermediates, and the reactants' complex and the deepest one where the potential binds them by over 34 kJ/mol, in one whole spin. That functional also gave the harmonic vibrations (by finite differences), the dipoles, the Mayer bond orders and the Hirshfeld charges, whose free atoms are spherical, spin-restricted Hartree–Fock ones.", "energies": "Single points on those structures in def2-TZVPD, with no counterpoise correction. ωB97M-V is the main method, and each molecule has the spin that is lowest in it. Open shells are unrestricted, and so is a singlet saddle, pair's complex or molecule with a partly filled d shell, where ωB97X-D3(BJ) finds that lower. Those states were tested for stability only in that functional, from which the others start. The d⁰ molecules of Cr, Ru and Os were tested too, unless a doubt says otherwise, but are taken as open shells only where all four functionals prefer that by 8 kJ/mol or more, since exact exchange favours it. Other singlet molecules are restricted and untested. r²SCAN has no exact exchange, and usually puts barriers too low. Spin–orbit coupling is left out, but for the levels of free O, OH and halogen atoms, which are from separate first-order PBE0 runs in our DFT code.", "CCSD(T)": "On restricted Hartree–Fock orbitals with a frozen core, in def2-TZVPP, plus MP2's change on going to def2-QZVPP. It isn't extrapolated to a complete basis. Transition metals' outer s and p shells, and the d shells of Ga to Br and In to I, are correlated in these valence bases with no counterpoise correction, which overbinds their saddles and complexes (by up to 26 kJ/mol, or 39%, in a few tests in MP2).", "thermal_terms": "Ideal gases at 1 bar, of rigid rotors with unscaled harmonic vibrations, each in one conformer. The entropy of modes under about 100 cm⁻¹ is damped by Grimme's formula. All the methods share these terms.", "rates": "Transition-state theory from the free reactants over each saddle, with Eckart's tunnelling. That is in series with their meeting, as hard spheres 5 Å across, and with the products' parting, by detailed balance with such a meeting (or for a single product, with its falling apart at kT/h). They're forward rates, in the limit of high pressure, with any complex in a steady state. An error of 10 kJ/mol changes one eightfold at 300 °C. The shared entropies' error can be tenfold too, and isn't in the spread."}, "known_errors": ["Against measurements on small molecules, ωB97M-V missed three of our five marks. Its reaction enthalpies are off by 7 kJ/mol on average (8%) in 27 cases with no transition metal, which passed, and by 20 (24%) in 14 with one, which missed. Its 16 rates of abstraction are off threefold on average, which passed. Its 12 other rates are off twentyfold, and their changes between like cases by 106%, which missed. The worst are its only two of transition metals: Ti(NMe2)4 with NH3 is ten million times too slow, for no known reason, and Fe(CO)4 with H2, which changes spin, 20,000 times too fast. Its 20 activation energies are off by 7 kJ/mol (42%), which missed. In that order CCSD(T), which lacks that Ti case, is off by 6%, 16%, elevenfold, eightfold and 21%. Four more cases have no calculated rate. Nearly all the rates are of silanes and germanes, and none is of Mo, W, Ru, Rh or Ir, nor of an exchange between centres, a silylation, an addition to an oxo or a transfer of O.", "In 47 random cases with a rate, most of them small, a separate search from other random starts gave one over ten times higher in 1 (2%), by 300,000 times, and over ten times lower in 2.", "DFT refines only the potential's lowest saddle for a stage, unless that fails. "], "molecules": {"SiHCl2NH2": {"spin": "singlet", "reacting_bonds": ["Si–Cl 2.05 Å, order 1.16"], "charges_e": ["Si +0.39"], "dipole_D": 2.35, "symmetry_number": 1}, "NH3": {"spin": "singlet", "reacting_bonds": ["H–N 1.01 Å, order 1.00"], "dipole_D": 1.7, "symmetry_number": 3}, "SiHCl(NH2)2": {"spin": "singlet", "reacting_bonds": ["Si–N 1.70 Å, order 1.23"], "charges_e": ["Si +0.41"], "dipole_D": 2.14, "symmetry_number": 1}, "HCl": {"spin": "singlet", "reacting_bonds": ["H–Cl 1.28 Å, order 0.99"], "dipole_D": 1.26, "symmetry_number": 1}}, "reaction_enthalpy_at_298_K_kJ_mol": {"ωB97M-V": 24.8, "PW6B95-D3(BJ)": 27.4, "PBE0-D3(BJ)": 28.0, "r²SCAN-D4": 27.2, "CCSD(T)": 23.4, "range": "4.6 kJ/mol, 18% of their mean size", "signs": "agree"}, "of_which_zero_point_kJ_mol": -6.8, "reaction_entropy_at_298_K_J_mol_K": -9.0, "ωB97M-V_reaction_free_energy_at_1_bar_kJ_mol": {"100 °C": 28.0, "200 °C": 28.5, "300 °C": 28.8, "400 °C": 28.9}, "paths": [{"whole_spin": "singlet", "tries": 240, "path": "The lowest found. A lower one may exist.", "stages": [{"saddle_between": "the reactants' complex and the products' complex, by descents in DFT", "imaginary_mode_cm-1": "180i", "enthalpy_over_the_free_reactants_at_298_K_kJ_mol": {"ωB97M-V": 17.7, "PW6B95-D3(BJ)": 20.1, "PBE0-D3(BJ)": 7.8, "r²SCAN-D4": 5.5, "CCSD(T)": 22.1, "range": "16.6 kJ/mol, 113% of their mean size", "signs": "agree"}, "of_which_zero_point_kJ_mol": 1.3, "entropy_at_298_K_J_mol_K": -162.3, "parting": ["Si–Cl 3.19 Å, order 0.15", "H–N 1.19 Å, order 0.56"], "forming": ["Si–N 1.81 Å, order 0.90", "H–Cl 1.66 Å, order 0.48"], "charge_on_the_first_reactants_atoms_e": -0.26, "structure_Å": "N 0.00 0.00 0.00; H 0.97 -0.21 -0.14; H -0.61 -0.80 0.14; Si -0.55 1.53 0.42; H -1.03 1.84 1.77; Cl -3.18 -0.27 0.52; Cl 0.95 2.85 -0.03; N -1.93 1.94 -0.67; H -1.71 1.86 -1.66; H -2.65 1.06 -0.32; H -2.36 2.85 -0.49"}]}], "rates": {"°C": [100, 200, 300, 400], "log10_rate_constant_cm3_per_molecule_and_s": {"ωB97M-V": [-17.4, -16.7, -16.2, -15.9], "PW6B95-D3(BJ)": [-17.7, -17.0, -16.4, -16.0], "PBE0-D3(BJ)": [-16.0, -15.6, -15.3, -15.1], "r²SCAN-D4": [-15.7, -15.4, -15.1, -14.9], "CCSD(T)": [-18.0, -17.2, -16.6, -16.2], "range": [2.3, 1.8, 1.5, 1.3]}, "ωB97M-V_log10_chance_per_collision": [-8.1, -7.5, -7.1, -6.7], "ωB97M-V_limited_at_300_°C_by": "a saddle", "ωB97M-V_tunnelling_factor_at_the_highest_saddle": [1.0, 1.0, 1.0, 1.0]}, "run_times": ["search over shapes, conformers and spins, with the learned potential OrbMol-v2, 4 runs (2 to 9 atoms): 10 to 30 s each on 4 vCPUs (AMD EPYC, Intel Xeon).", "ωB97X-D3(BJ) relaxations and vibrations, and single points in four functionals, in PySCF, 2 runs (7 to 9 atoms): 72 to 261 s each on 8 vCPUs (AMD EPYC, Intel Xeon).", "ωB97X-D3(BJ) relaxations and vibrations, and single points in four functionals, in PySCF, 2 runs (2 to 4 atoms): 8 to 16 s each on 4 vCPUs (AMD EPYC).", "search for a reaction's path, with the learned potential OrbMol-v2, 2 runs (11 atoms): 205 to 463 s each on 16 vCPUs (AMD EPYC, Intel Xeon).", "ωB97X-D3(BJ) saddle search and vibrations, and single points in four functionals, in PySCF (11 atoms): 854 s on 8 vCPUs (AMD EPYC).", "CCSD(T) in a triple-zeta basis, and MP2 in that and a quadruple-zeta one, in PySCF, 3 runs (7 to 11 atoms): 77 to 699 s each on 8 vCPUs (AMD EPYC).", "CCSD(T) in a triple-zeta basis, and MP2 in that and a quadruple-zeta one, in PySCF, 2 runs (2 to 4 atoms): 4 to 8 s each on 4 vCPUs (AMD EPYC)."]}